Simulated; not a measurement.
{"capacitor": "A film of polar (Pca2₁) Hf₀.₅Zr₀.₅O₂ (001), 8 cation planes thick, at the polar bulk's lattice, between O-ended IrO₂(100) electrodes, polarised upwards, with one O moved from the film's outermost layer into the electrode at the bottom face", "model": "It's a periodic stack at 0 K, which starts as one domain with abrupt, coherent interfaces, though the search may move their outermost anions. One slab of the electrode joins the film's top to the next image's bottom, which shorts the capacitor. The cell's area is 79.2 Å², each plane has 6 of the film's cations, and the electrodes are strained onto it. The alloy is one ordered arrangement, with the same composition in every layer, so its gap can differ from a random alloy's. Unless a change is named, the film starts stoichiometric, with each face ending in half of a plane of O, one for each outermost cation. Polarisation is counted from the cubic fluorite's, with every O kept between its two planes of cations.", "method": "Plane-wave PAW DFT in VASP 6.6.1 at 520 eV, with 2 irreducible k-points, Gaussian smearing of 0.15 eV and no spin. For each face the learned potential PET-MAD proposed structures, from a basin-hopping search of the registry and the outermost atoms' places, at one orientation of the electrode. Where it found several low ones, they were ranked by three DFT steps each, in a film of 6 cation planes whose middle was held as in the bulk. The whole stack's atoms and its third cell vector were then relaxed in r²SCAN+rVV10, with PET-MAD proposing the steps. Every other method is a single point on that structure. In that relaxed stack PET-MAD tried 18 anions to take and 24 places for the atom. After three DFT steps its best starts had 0.02 eV, 0.21 eV, 0.00 eV, 0.25 eV, 0.16 eV and 0.25 eV over the one that was relaxed in r²SCAN+rVV10, as a neutral cell. The defect repeats every 79 Å² (1.3×10¹⁴ cm⁻²), with its nearest image 5.2 Å away. A defect can trade electrons with the electrodes, and a charged one is then a sheet of charge, which can cost more than a dilute one would. No atom enters or leaves the cell. Where atoms took each other's sites, the defect is given where it ended. The emptied site is carried with the cation planes beside it. The bands' shifts are those of the electrostatic potential at the cations. A barrier is the distance from the Fermi level to the film's band edge, extrapolated to its outermost cations along the straight line of the electrostatic potential at its middle's atoms, whose slope is the field. In a polar (001) fluorite that line is fitted with a tail from each face, which falls to 31% a plane, so its field is the one that the middle would have without the faces' distortions. r²SCAN+rVV10's edges are those of a crystal that repeats the film's middle, on a Γ-centred mesh and without spin–orbit coupling. A layer's offset is null where it lacks a fifth or more of the bulk's anions. The outermost layer has the O on both sides of the outermost cations.", "known_errors": "Against measurements of which electrode takes more oxygen from Hf₀.₅Zr₀.₅O₂, three of four pairs are in the right order, which just misses our mark. TiN rightly comes before RuO₂, Mo and Pt, but W wrongly comes after Pt, by 0.3 eV (9%). Faces of nearly the same energy can have very different barriers, and the search can miss a lower one. Between HfO₂, Hf₀.₅Zr₀.₅O₂ and ZrO₂ on one electrode, beyond the usual shift between those films, 30% of the barriers differed by over 0.25 eV (14% of their mean), and the worst by 2.5 eV, which can reverse the change on switching. So such a difference may come from the face that was found, and not from the film or electrode.", "numerical_checks": "The relaxation took 6 DFT points, and left a largest force of 0.036 eV/Å. A single point with spin ended with moments of up to 0.37 µB, on Ir, and an energy 0.077 eV a cell lower.", "doubts": ["Some of these results are doubtful; see the notes after them."], "the_film's_bulk": {"lattice": "stress-free", "atoms_in_its_cell": 12, "that_cell's_r²SCAN+rVV10_edges_A": [5.245, 5.035, 5.057], "angles_deg": [90.0, 90.0, 90.0], "gaps_eV": {"r²SCAN+rVV10": 4.59, "PBEsol": 4.03, "LDA": 3.97, "RPBE": 4.14, "TASK": 5.33, "HSE06": 5.75}, "the_polar_phase's_r²SCAN+rVV10_polarisation_across_the_film_uC_per_cm2": 54.7, "its_PBEsol_optical_permittivity": 5.22}, "the_electrodes": {"crystal": "rutile IrO₂", "face": "O-ended IrO₂(100)", "r²SCAN+rVV10_bulk_a_b_c_A": [4.493, 4.493, 3.176], "principal_strains_to_fit_the_film_percent": [-2.9, -4.7], "atomic_planes": 15, "atoms_in_its_first_plane": {"O": 6}}, "energy_to_make_it_eV": {"r²SCAN+rVV10": 5.3, "PBEsol": 5.36, "LDA": 5.55, "RPBE": 5.11, "the_methods_agree_in_sign": "yes", "PBEsol_on_a_finer_k-mesh": 5.36, "r²SCAN+rVV10_with_spin": 5.34}, "without_the_defect": {"outcome": "It stays polar, with 58% of the bulk's polarisation across its middle, though at a face it became distorted.", "r²SCAN+rVV10_barriers_at_the_bottom_and_top_eV": {"for_electrons": [3.6, 1.8], "for_holes": [0.99, 2.79]}, "r²SCAN+rVV10_upward_field_MV_per_cm": -10.2}, "r²SCAN+rVV10_surroundings": {"the_emptied_site": {"height_above_the_bottom_cation_plane_A": 1.03, "its_nearest_atoms_before_A": "Hf 2.07; Hf 2.11; Zr 2.16; O 2.59; O 2.59; O 2.62; O 2.68; O 2.69", "and_after_A": "O 1.73; Hf 2.10; O 2.10; Hf 2.11; O 2.12; O 2.38; O 2.48; Zr 2.59"}, "the_moved_or_added_atom": {"height_above_the_bottom_cation_plane_A": -5.55, "its_nearest_atoms_A": "O 1.42; Ir 1.87; O 2.44; O 2.48; O 2.54; O 2.55; O 2.55; Ir 2.64", "Bader_charge_e": -0.43, "depth_past_the_electrode's_first_plane_of_metal_A": 2.96}, "electrons_that_the_electrode's_own_atoms_gain_at_the_bottom_and_top_by_Bader": [0.31, 0.1], "cation_planes_from_the_bottom": {"height_A": [0.0, 2.57, 5.15, 7.7, 10.24, 12.78, 15.34, 17.79], "cations'_offset_above_their_layer's_anions_A": [null, 0.12, 0.19, 0.2, 0.2, 0.2, 0.19, null], "that_offset_in_the_bulk_A": [0.29, 0.29, 0.29, 0.29, 0.29, 0.29, 0.29, 0.29], "states_at_the_Fermi_level_per_eV_and_cation": [0.054, 0.002, 0.0002, 1.5e-05, 1.4e-05, 0.00016, 0.0028, 0.047], "cations'_mean_Bader_charge_e": [2.63, 2.67, 2.67, 2.67, 2.67, 2.67, 2.66, 2.63], "that_offset_without_the_defect_A": [null, 0.09, 0.18, 0.18, 0.18, 0.18, 0.17, null], "the_defect's_shift_of_the_bands_against_the_Fermi_level_eV": [-0.22, -0.41, -0.37, -0.25, -0.22, -0.17, -0.12, -0.07]}}, "r²SCAN+rVV10_structure": {"formula": "O156Hf24Zr24Ir30", "cell_A": [[5.245, 0.0, 0.0], [0.005, 15.105, 0.0], [1.948, 3.14, 32.524]], "only_these_atoms_are_printed": "those within 4.5 Å of the defect", "the_emptied_site_x_y_z_A": [0.96, 11.38, 1.03], "atoms_x_y_z_A": "O 1.76 0.25 -9.07; O 3.54 12.81 -9.02; O 4.41 0.23 -8.40; O 0.95 12.77 -8.30; O 2.57 2.77 -8.29; Ir 2.76 0.97 -7.54; Ir 4.57 13.55 -7.52; Ir 0.96 11.01 -7.37; O 2.80 14.19 -6.94; O 1.13 1.61 -6.55; O 4.56 11.78 -6.52; O 3.77 1.65 -5.98; O 0.28 14.24 -5.91; O 1.91 11.77 -5.82; O 3.01 14.36 -5.55; Ir 3.53 3.36 -5.01; Ir 0.08 0.88 -4.99; Ir 3.50 11.01 -4.95; Ir 1.63 13.40 -4.74; O 5.13 2.64 -4.11; O 1.46 0.03 -3.82; O 3.14 12.62 -3.79; O 2.47 2.59 -3.54; O 0.47 12.51 -3.52; O 4.25 0.09 -3.49; Ir 2.71 0.88 -2.57; Ir 0.79 10.85 -2.55; Ir 4.41 13.43 -2.51; O 1.00 9.03 -1.74; O 4.37 11.63 -1.57; O 0.55 13.98 -1.24; O 3.14 14.42 -1.22; O 3.65 9.09 -1.04; O 1.52 11.30 -0.61; Hf 4.98 0.33 -0.20; Zr 2.94 12.60 -0.12; Hf 0.05 9.86 -0.08; O 1.74 9.03 1.07; O 4.11 11.23 1.11; O 4.33 13.85 1.19; O 4.41 8.62 1.36; O 1.75 13.32 1.38; Zr 2.75 14.84 2.53; Hf 0.07 12.55 2.54; Zr 2.95 9.84 2.59; Hf 0.25 7.28 2.62; O 1.81 11.36 3.26; O 4.48 10.94 3.60; O 3.77 13.47 3.75; O 1.21 8.72 3.82; O 1.12 13.77 3.86; Zr 2.50 12.35 5.05"}, "notes_on_the_results": {"doubts": ["Atoms near the defect ended up to 1.3 Å from their sites, so the energy includes their moving, and it may be spread over several sites.", "Atoms of the film over 6 Å from the defect moved by up to 0.5 Å, so the energy includes a change in the film itself.", "At one face or both, the electrode's atoms moved by a median of up to 0.6 Å against the film, so the energy includes its sliding or rearranging."]}, "run_times": ["r²SCAN+rVV10 relaxation of the film's bulk crystal in VASP (12 atoms): 974 s on 32 vCPUs (AMD EPYC).", "r²SCAN+rVV10, PBEsol, LDA, RPBE, TASK band edges of the film's bulk crystal in VASP (12 atoms): 110 s on 32 vCPUs (AMD EPYC).", "HSE06 band edges of the film's bulk crystal in VASP (12 atoms): 2,856 s on 32 vCPUs (AMD EPYC).", "r²SCAN+rVV10 Berry phases and PBEsol optical permittivity of the film's bulk crystal in VASP (12 atoms): 1,084 s on 32 vCPUs (AMD EPYC).", "r²SCAN+rVV10 relaxation of an electrode's bulk crystal in VASP (6 atoms): 997 s on 16 vCPUs (AMD EPYC).", "search for an interface's structure with the learned potential PET-MAD, 2 runs (162 atoms): 953 to 1,200 s each on 32 vCPUs (AMD EPYC).", "first relaxation of a capacitor with the learned potential PET-MAD, 8 runs (198 to 234 atoms): 18 to 46 s each on 8 vCPUs (AMD EPYC).", "r²SCAN+rVV10 relaxation of a capacitor in VASP, with steps from PET-MAD, 16 runs (198 to 234 atoms): 1,757 to 6,908 s each on 32 vCPUs (AMD EPYC, Intel Xeon).", "search for a defect's site with the learned potential PET-MAD, 3 runs (234 atoms): 373 to 527 s each on 32 vCPUs (AMD EPYC, Intel Xeon).", "r²SCAN+rVV10 single point of a capacitor in VASP, with Bader charges by critic2, 2 runs (234 atoms): 1,632 to 2,801 s each on 32 vCPUs (AMD EPYC).", "PBEsol, LDA, RPBE single points of a capacitor in VASP, 2 runs (234 atoms): 1,470 to 3,107 s each on 32 vCPUs (AMD EPYC, Intel Xeon).", "PBEsol single point of a capacitor in VASP, 2 runs (234 atoms): 1,832 to 2,792 s each on 32 vCPUs (AMD EPYC, Intel Xeon).", "r²SCAN+rVV10 single point of a capacitor with spin in VASP, 2 runs (234 atoms): 3,053 to 4,899 s each on 32 vCPUs (AMD EPYC).", "tighter r²SCAN+rVV10 single point of a capacitor with spin in VASP (234 atoms): 7,747 s on 32 vCPUs (AMD EPYC).", "TASK single point of a capacitor in VASP (234 atoms): 2,068 s on 32 vCPUs (AMD EPYC).", "r²SCAN+rVV10 band edges and Berry phase of a crystal that repeats the film's middle in VASP (12 atoms): 101 s on 32 vCPUs (AMD EPYC)."]}